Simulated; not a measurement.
{"formula": "Ca2La3Sb3O14", "space_group": "R-3m", "property": "orbital make-up of the electronic states", "method": {"name": "r²SCAN, with Löwdin's projections of the states", "program": "our DFT code", "known_error": "In our tests on 61 crystals, our DFT code and VASP agreed within 0.05 eV on a centre and 1 point on a share nine times in ten, but another choice of orbitals often changes a share by 10 to 60% of itself, and typically moves a centre by 0.1 eV, or by 0.3 for an early metal's d and 0.7 for a metal's p."}, "notes": ["Our DFT code projects the states on free atoms' orbitals, made orthogonal by Löwdin's method, and our own script averages over energy, so counts and shares are approximate.", "A shell's centre is the mean energy of the middle 80% of its filled states, over all its element's atoms, and its marks are the means around their 10% and 90% points. Its count includes its share of the bonds, so a formally empty shell has one too.", "What a shell has below the lowest energy that is counted, as in the 2s bands of N, O and F, is left out, so its count can be short.", "Energies are from the valence-band top, and states are counted down to −12 eV, or −17 for Sb 5s. A shell may have gaps between its marks, so its centre is a mean and needn't be a level. Weight in a distant band can pull a mark far out, and the centre too.", "The shares of the highest filled and the lowest empty state are means over any states that are degenerate with them. Those within 0.3 eV can differ, since a flatter band nearby can outweigh that state.", "The rest of the states lies in shells that aren't named, such as most elements' outer s, or in no orbital, as between the atoms. Most metals' empty p shells aren't projected on, so their neighbours' counts and shares take in part of that weight.", "The empty d shell of Ca is projected on for the shares, and not for the counts.", "The d shells of Ca and La are wide enough to take in part of the neighbours' states, so their weight in the filled states can be too high.", "The f shell of La is empty in the free atom, so its count is mixed in from other states, and its weight in the filled states depends much on the projection.", "These states are calculated without spin–orbit coupling, which would split Sb 5p.", "The remaining notes are on the crystal's structure and ground state.", "The gap in r²SCAN is typically 20 to 30% too narrow, by our tests."], "structure": {"cell": {"a": 7.602, "c": 18.312}, "sites": [["Ca", "3a", 0, 0, 0], ["Ca", "3b", 0, 0, 0.5], ["La", "9d", 0.5, 0, 0.5], ["Sb", "9e", 0.5, 0, 0], ["O", "6c", 0, 0, 0.1214], ["O", "18h", 0.1328, 0.8672, 0.6814], ["O", "18h", 0.1532, 0.8468, 0.4393]], "relaxed_in": "r²SCAN", "starting_structure": "a guess, made by putting other elements into another crystal's structure, and relaxing or resizing it with learned potentials"}, "values": {"filled_shells": {"La 5d": {"electrons_per_atom": 1.1, "centre_eV": -1.81, "lower_mark_eV": -3.6, "upper_mark_eV": -0.6}, "La 4f": {"electrons_per_atom": 0.2, "centre_eV": -0.77, "lower_mark_eV": -2.6, "upper_mark_eV": -0.1}, "Sb 5s": {"electrons_per_atom": 0.7, "centre_eV": -7.47, "lower_mark_eV": -9.0, "upper_mark_eV": -5.0}, "Sb 5p": {"electrons_per_atom": 1.1, "centre_eV": -4.07, "lower_mark_eV": -6.0, "upper_mark_eV": -2.5}, "O 2p": {"electrons_per_atom": 5.0, "centre_eV": -1.59, "lower_mark_eV": -4.4, "upper_mark_eV": -0.3}}, "shares_within_0.3_eV_of_the_valence_band_top_percent": {"O 2p": 91, "La 4f": 2, "La 5d": 2, "Ca 3d": 1, "the rest": 3}, "shares_within_0.3_eV_of_the_conduction_band_bottom_percent": {"Sb 5s": 36, "O 2p": 29, "La 5d": 5, "Ca 3d": 3, "the rest": 27}, "shares_of_the_highest_filled_state_percent": {"O 2p": 86, "La 4f": 6, "the rest": 8}, "shares_of_the_lowest_empty_state_percent": {"Sb 5s": 36, "O 2p": 26, "La 5d": 5, "Ca 3d": 3, "the rest": 30}}, "ground_state": {"method": "r²SCAN", "program": "our DFT code", "energy_above_hull_meV_per_atom": 0, "magnetic_order": "none"}, "run_times": {"this_property": ["Our DFT code, r²SCAN single point with density of states, 2 runs (22 atoms, 4×4×4 k-mesh, 9×9×9 k-mesh for the density of states): 23 to 24 s each on 16 vCPUs (AMD EPYC).", "Of these, the runs added for the analysis of the shells (methods run: r²SCAN) used 6.1 vCPU-minutes.", "Of these, the runs added for the analysis of the band edges (methods run: r²SCAN) used 6.4 vCPU-minutes.", "A calculation may also rest on runs that weren't added for it."]}}